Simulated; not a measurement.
{"material": "F-43m ZnS(100) on Amm2 BaTiO₃(010)", "family": "junctions of semiconductors and insulators", "design": {"substrate": "BaTiO3 Amm2", "film": "ZnS", "fit": 1}, "method": "One abrupt interface between two stoichiometric slabs in vacuum, at 0 K, with the film strained to the substrate. Indices are on the axes of each space group's standard setting. Each crystal was relaxed beforehand in r²SCAN+rVV10 in VASP. The learned potential PET-MAD ranked its faces and endings, and with D3 chose the arrangement, and but for magnetic metals and some other magnets set the film's thinning and inner displacements and each slab's far face, which DFT holds as they are. r²SCAN+rVV10 in our DFT code (PAW, 480 eV, dipole correction) relaxed up to 6 Å on each side of the interface, and the same atoms of each slab alone, for up to three pairs of endings. The values are those of the pair with the highest work of separation less the cost of its two cuts, which is the potential's less what the bare slabs gain in DFT. Band edges are those of the unstrained bulk crystals in HSE06, plus any spin–orbit shift from r²SCAN in VASP, lined up by the atoms' potentials in each slab's middle, and followed to the interface along any field there.", "check_against_measurements": {"summary": "The valence offsets were compared with published measurements on 103 pairs, whatever face was measured, and the conduction offsets on 40, many of them derived from measured gaps. They were 0.91 and 0.93 eV off (root mean square). Half of the valence offsets were within 0.38 eV, but 19 missed by over 1 eV, and the worst by 3.9 eV. Sorted afterwards, those with a face that is said to be made neutral by a partly filled plane, or with a warning of a field, did no better than predicting no change, and those with a gap of over 6 eV were about 1.2 eV off. The work and the dipole are unchecked. About a fifth of the library was added after this comparison: most of its magnets, ordered alloys and semimetals, every crystal of over 24 atoms, and those with Pr, Nd or a noble gas.", "properties": {"valence offset": {"bar": "missed, with a mean error in a change of 0.92 eV, against a bar of 0.35 and 1.76 for predicting no change", "least_change_taken_as_resolved": "0.95 eV"}, "conduction offset": {"bar": "missed, with a mean error in a change of 0.70 eV, against a bar of 0.35 and 1.42 for predicting no change", "least_change_taken_as_resolved": "0.95 eV"}}}, "known_limit": "Our DFT code often warns that a k-mesh, which is shifted off Γ, lacks the crystal's symmetry. For 107 bulk crystals with that warning, the HSE06 gaps were within 0.1 eV of VASP's. Its effect on the slabs is untested.", "warnings": ["Nothing tests how far the two crystals would react in time, or whether this interface could be grown. Other faces, endings or oxygen contents can give very different values."], "caution": "Some of these results are doubtful; see the notes after them.", "substrate": {"formula": "BaTiO3", "space_group": "Amm2", "lattice_lengths_A": [3.972, 5.668, 5.683], "face": "(010)", "cells_in_the_ending": 1, "outer_planes_before_relaxing": "O, BaTiO at 1.4 Å, O₂ at 2.8 Å (the cut goes through a plane of O₂, and leaves it partly filled, with O)", "on_the_relaxed_bare_face": "each element's outermost atom lies at a depth of 0.0 Å for O, 1.1 Å for Ba and 1.2 Å for Ti", "hse06_gap_eV": 3.52, "r2scan_rvv10_gap_without_spin_orbit_coupling_eV": 2.44, "spin_orbit_coupling_included": true, "bare_ionisation_energy_eV": 6.99, "bare_electron_affinity_eV": 3.48}, "film": {"formula": "ZnS", "space_group": "F-43m", "lattice_lengths_A": [5.37, 5.37, 5.37], "face": "(100)", "cells_in_the_ending": 2, "outer_planes_before_relaxing": "S, Zn₂ at 1.3 Å, S₂ at 2.7 Å", "on_the_relaxed_bare_face": "each element's outermost atom lies at a depth of 0.0 Å for S and 1.6 Å for Zn", "note": "The lattice lengths are the unstrained crystal's, and the bare levels the strained film's.", "hse06_gap_eV": 3.4, "r2scan_rvv10_gap_without_spin_orbit_coupling_eV": 2.7, "spin_orbit_coupling_included": true, "bare_ionisation_energy_eV": 8.06, "bare_electron_affinity_eV": 4.66}, "fit": "6 cells of ZnS(100) on 4 of BaTiO₃(010), with [011] along [100], in 90.3 Å² and 224 atoms; the film is strained by +4.6% and −0.2% in the plane and −2.6% along its normal", "values": {"valence_offset_eV": 1.62, "conduction_offset_eV": 1.51, "work_of_separation_J_per_m2": 1.42, "shortest_distance_across_A": 1.96, "interface_dipole_eV": 2.69, "alignment": "staggered (type II), with the lower conduction edge in BaTiO₃ and the higher valence edge in ZnS"}, "standard_errors": {}, "definitions": {"valence_offset_eV": "The film's valence edge less the substrate's.", "conduction_offset_eV": "The film's conduction edge less the substrate's.", "work_of_separation_J_per_m2": "The energy to part the interface into two relaxed slabs, with the film still strained.", "shortest_distance_across_A": "The shortest distance between an atom of the substrate and one of the film.", "interface_dipole_eV": "How far joining raises the film's levels against the substrate's, from where a common vacuum level puts them."}, "search": ["the learned potential PET-MAD, with D3's dispersion, relaxed 32 placings of 2 pairs of endings, and has a work of separation of 1.40 J/m² for this one", "BaTiO₃ ends, before relaxing and in one cell of its face, in O, BaTiO at 1.4 Å, O₂ at 2.8 Å (the cut goes through a plane of O₂, and leaves it partly filled, with O)", "ZnS(100) is made neutral by a partly filled outer plane, and ends, before relaxing and in 2 cells of its face, in S, Zn₂ at 1.3 Å, S₂ at 2.7 Å"], "other_endings": ["in the same DFT with ZnS ending in Zn, S₂ at 1.3 Å, Zn₂ at 2.7 Å, which ranks 0.37 J/m² behind: valence offset +1.93 eV, conduction offset +1.82 eV, dipole +1.37 eV and work of separation 0.75 J/m², with a bare ionisation energy of 6.43 eV for ZnS and Zn–O nearest across (its joined cell's furthest atom, of Zn, moved 0.98 Å)"], "bonding": "shortest distance across 1.96 Å (Zn–O, the film's atom first); contacts within 1.17 times their covalent radii and 0.7 Å of both atoms' shortest: Zn–O 6.6 per nm² at 1.96–2.03 Å, S–Ti 2.2 per nm² at 2.45–2.48 Å, S–Ba 6.6 per nm² at 2.91–3.07 Å", "structure": {"cell_A": [[-7.943, 0.0, 0.0], [-3.972, -11.367, 0.0], [0.0, 0.0, 51.84]], "symbols": "O Ba Ti O O O Ba Ti O O O Ba Ti O O O Ba Ti O O O Ba Ti O O O Ba Ti O O O Ba Ti O O O Ba Ti O O O Ba Ti O O O Ba Ti O O O Ba Ti O O O Ba Ti O O O Ba Ti O O O Ba Ti O O O Ba Ti O O O Ba Ti O O O Ba Ti O O O Ba Ti O O O Ba Ti O O O Ba Ti O O O Ba Ti O O O Ba Ti O O O Ba Ti O O O Ba Ti O O O Ba Ti O O O Ba Ti O O O Ba Ti O O O Ba Ti O O S Zn Zn S S Zn Zn S S Zn Zn S S Zn Zn S S Zn Zn S S Zn Zn S S Zn Zn S S Zn Zn S S Zn Zn S S Zn Zn S S Zn Zn S S Zn Zn S S Zn Zn S S Zn Zn S S Zn Zn S S Zn Zn S S Zn Zn S S Zn Zn S S Zn Zn S S Zn Zn S S Zn Zn S", "substrate_atoms": 140, "positions_from_the_learned_potential_A": [[-5.96, -4.27, 6.76], [-7.94, -5.68, 7.82], [-5.95, -3.06, 8.0], [-7.95, -2.67, 7.91], [-5.96, -4.17, 9.42], [-5.96, -1.25, 9.3], [-7.94, -2.83, 10.8], [-5.95, -0.08, 10.75], [-7.95, -5.62, 10.75], [-5.96, -1.33, 12.16], [-5.96, -4.17, 12.21], [-7.94, -5.68, 13.6], [-5.96, -2.9, 13.6], [-7.94, -2.76, 13.6], [-5.96, -4.17, 15.0], [-5.96, -1.33, 15.04], [-7.94, -2.83, 16.44], [-5.96, -0.06, 16.44], [-7.94, -5.61, 16.44], [-5.96, -1.33, 17.83], [-5.96, -4.17, 17.88], [-7.94, -5.68, 19.27], [-5.96, -2.9, 19.27], [-7.94, -2.76, 19.27], [-5.95, -4.19, 20.68], [-5.95, -1.34, 20.68], [-7.97, -2.81, 22.09], [-6.03, -0.02, 22.08], [-7.91, -5.6, 22.13], [-5.94, -1.37, 23.42], [-5.92, -4.26, 23.52], [-7.95, -5.62, 24.99], [-6.07, -2.68, 24.91], [-7.92, -2.75, 24.81], [-5.95, -1.39, 26.17], [-1.99, -4.27, 6.76], [-3.97, -5.68, 7.82], [-1.98, -3.06, 8.0], [-3.98, -2.67, 7.91], [-1.99, -4.17, 9.42], [-1.99, -1.25, 9.3], [-3.97, -2.83, 10.8], [-1.98, -0.08, 10.75], [-3.97, -5.62, 10.75], [-1.99, -1.33, 12.16], [-1.99, -4.17, 12.21], [-3.97, -5.68, 13.6], [-1.99, -2.9, 13.6], [-3.97, -2.76, 13.6], [-1.99, -4.17, 15.0], [-1.99, -1.33, 15.04], [-3.97, -2.83, 16.44], [-1.99, -0.06, 16.44], [-3.97, -5.61, 16.44], [-1.99, -1.33, 17.83], [-1.99, -4.17, 17.88], [-3.97, -5.68, 19.27], [-1.99, -2.9, 19.27], [-3.97, -2.76, 19.27], [-1.98, -4.16, 20.67], [-1.97, -1.33, 20.75], [-3.99, -2.82, 22.09], [-2.05, -0.05, 22.16], [-3.92, -5.62, 22.13], [-1.96, -1.34, 23.56], [-1.98, -4.25, 23.68], [-3.98, -5.67, 24.98], [-2.07, -2.88, 24.88], [-3.88, -2.73, 24.84], [-1.94, -3.6, 26.67], [-5.96, -9.95, 6.76], [-7.94, -11.36, 7.82], [-5.95, -8.74, 8.0], [-7.95, -8.35, 7.91], [-5.96, -9.85, 9.42], [-5.96, -6.93, 9.3], [-7.94, -8.51, 10.8], [-5.95, -5.77, 10.75], [-7.95, -11.3, 10.75], [-5.96, -7.01, 12.16], [-5.96, -9.85, 12.21], [-7.94, -11.36, 13.6], [-5.96, -8.58, 13.6], [-7.94, -8.45, 13.6], [-5.96, -9.85, 15.0], [-5.96, -7.01, 15.04], [-7.94, -8.52, 16.44], [-5.96, -5.74, 16.44], [-7.94, -11.29, 16.44], [-5.96, -7.01, 17.83], [-5.96, -9.85, 17.88], [-7.94, -11.36, 19.27], [-5.96, -8.58, 19.27], [-7.94, -8.45, 19.27], [-5.95, -9.84, 20.67], [-5.95, -7.0, 20.76], [-7.95, -8.51, 22.08], [-6.02, -5.6, 22.11], [-7.89, -11.3, 22.1], [-5.95, -7.0, 23.63], [-5.92, -9.91, 23.61], [-8.08, -11.31, 24.94], [-6.05, -8.41, 24.83], [-7.87, -8.5, 24.83], [-5.9, -7.7, 26.65], [-9.93, -9.95, 6.76], [-11.91, -11.36, 7.82], [-9.92, -8.74, 8.0], [-3.98, -8.35, 7.91], [-9.93, -9.85, 9.42], [-9.93, -6.93, 9.3], [-3.97, -8.51, 10.8], [-9.92, -5.77, 10.75], [-3.97, -11.3, 10.75], [-9.93, -7.01, 12.16], [-9.93, -9.85, 12.21], [-3.97, -11.36, 13.6], [-9.93, -8.58, 13.6], [-3.97, -8.45, 13.6], [-9.93, -9.85, 15.0], [-9.93, -7.01, 15.04], [-3.97, -8.52, 16.44], [-9.93, -5.74, 16.44], [-3.97, -11.29, 16.44], [-9.93, -7.01, 17.83], [-9.93, -9.85, 17.88], [-3.97, -11.36, 19.27], [-9.93, -8.58, 19.27], [-3.97, -8.45, 19.27], [-9.92, -9.86, 20.64], [-9.92, -7.02, 20.72], [-4.01, -8.51, 22.08], [-2.04, -5.78, 22.11], [-11.87, -11.3, 22.09], [-9.89, -6.99, 23.5], [-9.91, -9.88, 23.42], [-11.83, -11.31, 24.96], [-10.03, -8.62, 24.89], [-3.93, -8.48, 24.8], [-9.93, -9.89, 26.17], [-7.9, -9.44, 45.08], [-6.43, -1.85, 43.5], [-9.38, -9.43, 43.5], [-9.89, -11.33, 42.25], [-9.89, -7.54, 42.25], [-7.9, -11.36, 40.97], [-11.87, -11.3, 40.97], [-7.9, -9.43, 39.64], [-3.93, -9.43, 39.61], [-9.89, -5.65, 38.37], [-9.89, -9.44, 38.37], [-9.89, -11.33, 37.02], [-9.89, -7.54, 37.02], [-7.9, -11.33, 35.75], [-11.87, -11.33, 35.75], [-7.9, -9.44, 34.4], [-3.93, -9.44, 34.4], [-9.89, -5.65, 33.14], [-9.89, -9.44, 33.14], [-9.89, -11.33, 31.77], [-9.89, -7.54, 31.84], [-3.89, -7.52, 30.56], [-7.95, -7.52, 30.56], [-7.92, -9.37, 29.18], [-3.91, -9.37, 29.18], [-5.91, -9.27, 27.92], [-9.89, -9.1, 27.95], [-9.87, -7.07, 26.82], [-7.9, -1.86, 45.08], [-2.46, -5.64, 43.5], [-1.44, -1.86, 43.5], [-1.95, -3.75, 42.25], [-5.91, -11.33, 42.25], [-7.9, -3.78, 40.97], [-3.93, -3.72, 40.97], [-7.9, -1.86, 39.64], [-3.93, -1.86, 39.61], [-5.92, -9.44, 38.37], [-1.94, -1.86, 38.37], [-1.94, -3.75, 37.02], [-5.92, -11.33, 37.02], [-7.9, -3.75, 35.75], [-3.93, -3.75, 35.75], [-7.9, -1.86, 34.4], [-3.93, -1.86, 34.4], [-5.92, -9.44, 33.14], [-1.94, -1.86, 33.14], [-1.95, -3.76, 31.79], [-5.92, -11.33, 31.76], [-7.9, -11.32, 30.45], [-11.87, -11.33, 30.46], [-7.87, -1.92, 29.18], [-3.95, -1.92, 29.19], [-5.91, -2.17, 27.95], [-1.94, -2.03, 27.95], [-5.98, -11.35, 26.98], [-3.93, -5.65, 45.08], [-6.43, -9.43, 43.5], [-5.41, -5.64, 43.5], [-5.92, -7.54, 42.25], [-5.91, -3.75, 42.25], [-3.93, -7.57, 40.97], [-7.9, -7.51, 40.97], [-3.93, -5.65, 39.64], [-7.9, -5.64, 39.61], [-5.92, -1.86, 38.37], [-5.92, -5.65, 38.37], [-5.92, -7.54, 37.02], [-5.92, -3.75, 37.02], [-3.93, -7.54, 35.75], [-7.9, -7.54, 35.75], [-3.93, -5.65, 34.4], [-7.9, -5.65, 34.4], [-5.92, -1.86, 33.14], [-5.92, -5.65, 33.14], [-5.92, -7.54, 31.79], [-5.92, -3.75, 31.85], [-7.86, -3.77, 30.56], [-3.98, -3.78, 30.56], [-3.95, -5.65, 29.21], [-7.91, -5.64, 29.21], [-1.97, -5.14, 27.97], [-5.95, -6.17, 27.95], [-5.9, -4.2, 26.82]], "relaxed_positions_A": [[-5.96, -4.27, 6.76], [-7.94, -5.68, 7.82], [-5.95, -3.06, 8.0], [-7.95, -2.67, 7.91], [-5.96, -4.17, 9.42], [-5.96, -1.25, 9.3], [-7.94, -2.83, 10.8], [-5.95, -0.08, 10.75], [-7.95, -5.62, 10.75], [-5.96, -1.33, 12.16], [-5.96, -4.17, 12.21], [-7.94, -5.68, 13.6], [-5.96, -2.9, 13.6], [-7.94, -2.76, 13.6], [-5.96, -4.17, 15.0], [-5.96, -1.33, 15.04], [-7.94, -2.83, 16.44], [-5.96, -0.06, 16.44], [-7.94, -5.61, 16.44], [-5.96, -1.33, 17.83], [-5.96, -4.17, 17.88], [-7.94, -5.68, 19.27], [-5.96, -2.9, 19.27], [-7.94, -2.76, 19.27], [-5.95, -4.2, 20.68], [-5.95, -1.35, 20.67], [-7.97, -2.81, 22.09], [-6.02, -0.02, 22.06], [-7.91, -5.61, 22.12], [-5.94, -1.37, 23.42], [-5.93, -4.27, 23.5], [-7.95, -5.62, 24.98], [-6.06, -2.68, 24.91], [-7.92, -2.74, 24.81], [-5.95, -1.39, 26.16], [-1.99, -4.27, 6.76], [-3.97, -5.68, 7.82], [-1.98, -3.06, 8.0], [-3.98, -2.67, 7.91], [-1.99, -4.17, 9.42], [-1.99, -1.25, 9.3], [-3.97, -2.83, 10.8], [-1.98, -0.08, 10.75], [-3.97, -5.62, 10.75], [-1.99, -1.33, 12.16], [-1.99, -4.17, 12.21], [-3.97, -5.68, 13.6], [-1.99, -2.9, 13.6], [-3.97, -2.76, 13.6], [-1.99, -4.17, 15.0], [-1.99, -1.33, 15.04], [-3.97, -2.83, 16.44], [-1.99, -0.06, 16.44], [-3.97, -5.61, 16.44], [-1.99, -1.33, 17.83], [-1.99, -4.17, 17.88], [-3.97, -5.68, 19.27], [-1.99, -2.9, 19.27], [-3.97, -2.76, 19.27], [-1.98, -4.16, 20.68], [-1.97, -1.33, 20.74], [-3.98, -2.82, 22.1], [-2.05, -0.04, 22.15], [-3.93, -5.62, 22.12], [-1.96, -1.34, 23.56], [-1.97, -4.25, 23.68], [-3.98, -5.67, 24.97], [-2.06, -2.88, 24.88], [-3.89, -2.74, 24.84], [-1.94, -3.61, 26.67], [-5.96, -9.95, 6.76], [-7.94, -11.36, 7.82], [-5.95, -8.74, 8.0], [-7.95, -8.35, 7.91], [-5.96, -9.85, 9.42], [-5.96, -6.93, 9.3], [-7.94, -8.51, 10.8], [-5.95, -5.77, 10.75], [-7.95, -11.3, 10.75], [-5.96, -7.01, 12.16], [-5.96, -9.85, 12.21], [-7.94, -11.36, 13.6], [-5.96, -8.58, 13.6], [-7.94, -8.45, 13.6], [-5.96, -9.85, 15.0], [-5.96, -7.01, 15.04], [-7.94, -8.52, 16.44], [-5.96, -5.74, 16.44], [-7.94, -11.29, 16.44], [-5.96, -7.01, 17.83], [-5.96, -9.85, 17.88], [-7.94, -11.36, 19.27], [-5.96, -8.58, 19.27], [-7.94, -8.45, 19.27], [-5.95, -9.85, 20.67], [-5.95, -7.01, 20.75], [-7.94, -8.51, 22.08], [-6.02, -5.6, 22.1], [-7.9, -11.31, 22.09], [-5.95, -7.01, 23.64], [-5.93, -9.91, 23.59], [-8.07, -11.32, 24.93], [-6.03, -8.42, 24.83], [-7.87, -8.5, 24.82], [-5.91, -7.7, 26.66], [-9.93, -9.95, 6.76], [-11.91, -11.36, 7.82], [-9.92, -8.74, 8.0], [-3.98, -8.35, 7.91], [-9.93, -9.85, 9.42], [-9.93, -6.93, 9.3], [-3.97, -8.51, 10.8], [-9.92, -5.77, 10.75], [-3.97, -11.3, 10.75], [-9.93, -7.01, 12.16], [-9.93, -9.85, 12.21], [-3.97, -11.36, 13.6], [-9.93, -8.58, 13.6], [-3.97, -8.45, 13.6], [-9.93, -9.85, 15.0], [-9.93, -7.01, 15.04], [-3.97, -8.52, 16.44], [-9.93, -5.74, 16.44], [-3.97, -11.29, 16.44], [-9.93, -7.01, 17.83], [-9.93, -9.85, 17.88], [-3.97, -11.36, 19.27], [-9.93, -8.58, 19.27], [-3.97, -8.45, 19.27], [-9.92, -9.87, 20.64], [-9.92, -7.02, 20.71], [-4.01, -8.51, 22.08], [-2.04, -5.78, 22.11], [-11.87, -11.31, 22.08], [-9.9, -6.99, 23.49], [-9.91, -9.89, 23.42], [-11.83, -11.31, 24.94], [-10.02, -8.63, 24.89], [-3.94, -8.5, 24.8], [-9.92, -9.89, 26.16], [-7.91, -9.44, 45.1], [-6.43, -1.85, 43.52], [-9.39, -9.43, 43.52], [-9.89, -11.33, 42.27], [-9.89, -7.54, 42.27], [-7.91, -11.36, 40.99], [-11.88, -11.3, 40.99], [-7.91, -9.44, 39.66], [-3.94, -9.44, 39.63], [-9.89, -5.65, 38.38], [-9.89, -9.44, 38.38], [-9.89, -11.33, 37.04], [-9.89, -7.54, 37.04], [-7.91, -11.33, 35.77], [-11.88, -11.33, 35.77], [-7.91, -9.44, 34.42], [-3.94, -9.44, 34.42], [-9.89, -5.65, 33.16], [-9.89, -9.44, 33.16], [-9.89, -11.33, 31.77], [-9.9, -7.55, 31.85], [-3.89, -7.54, 30.58], [-7.96, -7.53, 30.58], [-7.93, -9.37, 29.17], [-3.91, -9.38, 29.17], [-5.91, -9.27, 27.93], [-9.89, -9.08, 27.94], [-9.89, -7.06, 26.8], [-7.91, -1.86, 45.1], [-2.46, -5.64, 43.52], [-1.45, -1.86, 43.52], [-1.95, -3.75, 42.27], [-5.92, -11.33, 42.27], [-7.91, -3.79, 40.99], [-3.94, -3.72, 40.99], [-7.91, -1.86, 39.66], [-3.94, -1.86, 39.63], [-5.92, -9.44, 38.38], [-1.95, -1.86, 38.38], [-1.95, -3.75, 37.04], [-5.92, -11.33, 37.04], [-7.91, -3.75, 35.77], [-3.94, -3.75, 35.77], [-7.91, -1.86, 34.42], [-3.94, -1.86, 34.42], [-5.92, -9.44, 33.16], [-1.95, -1.86, 33.16], [-1.95, -3.76, 31.8], [-5.92, -11.33, 31.77], [-7.91, -11.33, 30.47], [-11.87, -11.33, 30.48], [-7.87, -1.92, 29.18], [-3.96, -1.93, 29.18], [-5.91, -2.2, 27.94], [-1.94, -2.04, 27.95], [-5.98, -11.34, 26.96], [-3.94, -5.65, 45.1], [-6.43, -9.43, 43.52], [-5.42, -5.65, 43.52], [-5.92, -7.54, 42.27], [-5.92, -3.75, 42.27], [-3.94, -7.57, 40.99], [-7.91, -7.51, 40.99], [-3.94, -5.65, 39.66], [-7.91, -5.65, 39.63], [-5.92, -1.86, 38.38], [-5.92, -5.65, 38.38], [-5.92, -7.54, 37.04], [-5.92, -3.75, 37.04], [-3.94, -7.54, 35.77], [-7.91, -7.54, 35.77], [-3.94, -5.65, 34.42], [-7.91, -5.65, 34.42], [-5.92, -1.86, 33.16], [-5.92, -5.65, 33.16], [-5.92, -7.54, 31.8], [-5.92, -3.75, 31.86], [-7.86, -3.76, 30.58], [-3.99, -3.77, 30.58], [-3.95, -5.65, 29.23], [-7.91, -5.65, 29.23], [-1.97, -5.14, 28.0], [-5.94, -6.18, 27.98], [-5.91, -4.23, 26.81]], "largest_force_eV_per_A": 0.067}, "notes_on_the_results": {"warnings": ["BaTiO₃'s bare levels, and so the dipole, are those of its partly filled plane, and may be far from a real surface's. So may the line-up, where the crystals hardly bond.", "ZnS's bare levels, and so the dipole, are those of its partly filled plane, and may be far from a real surface's. So may the line-up, where the crystals hardly bond.", "The joined cell has rearranged, moving an atom of O in BaTiO₃ by 2.8 Å, and another search could end elsewhere."]}, "run_times": ["structure search with the learned potential PET-MAD and D3 (224 atoms): 615 s on 16 vCPUs (AMD EPYC).", "r²SCAN+rVV10 potentials and edges of a bulk crystal in our DFT code, 2 runs (2 to 5 atoms): 4 to 17 s each on 16 vCPUs (AMD EPYC, Intel Xeon).", "HSE06 band edges of a bulk crystal in our DFT code, 2 runs (2 to 5 atoms): 9 to 19 s each on 16 vCPUs (Intel Xeon).", "r²SCAN+rVV10 relaxation of a slab in our DFT code, 5 runs (84 to 224 atoms): 74 to 1,430 s each on 16 vCPUs (Intel Xeon).", "r²SCAN+rVV10 single point of a slab in our DFT code, 5 runs (84 to 224 atoms): 46 to 702 s each on 16 vCPUs (Intel Xeon)."]}